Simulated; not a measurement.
{"material": "amorphous Si₄₈Sr₄₀Ta₁₂ oxynitride with 14% N", "family": "silicate, aluminate and oxynitride glasses", "design": {"Al": 0, "Mg": 0, "Sr": 40, "La": 0, "Y": 0, "Sc": 0, "Ta": 12, "Ti": 0, "nitrogen": 14}, "nominal_atomic_percent": {"Si": 18.81, "Sr": 15.68, "Ta": 4.7, "O": 52.29, "N": 8.51}, "method": "One small cell of this glass, which a learned potential quenched from the melt. r²SCAN in the DFT code relaxed the atoms without spin, in a cell whose volume the potential had set, and HSE06 was run on the result. A gap lies between a cell's highest filled and lowest empty levels at Γ, so tail and defect states count. The formation energy is from the elements' crystals and O₂ and N₂ molecules, with no correction. The quench is many orders of magnitude faster than any real melt's, and the glass has no hydrogen or pores, so a deposited film may be denser or lighter. This composition may crystallise, unmix or lose nitrogen when it is really melted.", "check_against_measurements": "None of these values has been checked against measurements.", "atoms_in_the_cell": {"N": 6, "O": 41, "Si": 14, "Sr": 12, "Ta": 4}, "shows_crystalline_order": false, "formation_energy_ev_per_atom": -2.846, "r2scan_gap_ev": 2.974, "hse06_gap_ev": 3.977, "relaxation": {"converged": true, "steps": 11, "energy_change_ev": -0.196, "largest_force_left_ev_per_angstrom": 0.022}, "structure_from_the_learned_potential": {"cubic_cell_side_angstrom": 10.484, "positions_angstrom": {"N": [[1.29, 10.164, 8.722], [9.239, 3.713, 5.108], [5.661, 3.969, 0.299], [10.24, 6.563, 6.373], [7.297, 8.754, 2.204], [5.935, 5.547, 8.509]], "O": [[8.36, 3.524, 2.548], [2.057, 0.612, 1.374], [0.373, 1.68, 6.699], [2.998, 4.152, 9.522], [3.001, 1.361, 7.253], [4.628, 0.541, 2.038], [5.024, 2.63, 8.471], [4.698, 7.894, 1.473], [3.896, 7.464, 8.813], [8.295, 2.698, 7.519], [3.735, 1.975, 0.066], [7.997, 1.135, 1.577], [8.64, 6.024, 3.499], [9.554, 2.828, 0.284], [3.923, 7.898, 4.265], [9.775, 8.304, 8.897], [1.472, 7.988, 10.406], [5.45, 1.484, 6.159], [5.02, 10.473, 8.387], [6.839, 0.502, 3.84], [10.387, 4.108, 8.706], [8.052, 4.674, 9.89], [1.067, 8.53, 2.807], [6.818, 6.684, 0.476], [3.337, 2.741, 2.659], [10.475, 5.429, 0.476], [6.191, 9.322, 10.322], [1.33, 5.563, 4.057], [0.011, 1.892, 2.527], [10.462, 9.525, 6.274], [1.214, 4.321, 6.363], [10.277, 9.857, 0.667], [2.365, 6.642, 6.241], [4.884, 7.049, 6.423], [6.708, 4.513, 4.319], [7.65, 10.478, 8.294], [6.401, 8.144, 8.058], [2.995, 9.212, 6.324], [7.941, 8.443, 5.926], [1.664, 0.435, 4.242], [9.298, 10.165, 3.334]], "Si": [[9.146, 2.315, 1.809], [3.417, 1.498, 1.634], [3.5, 7.712, 5.801], [8.323, 4.522, 3.935], [0.445, 9.12, 9.834], [4.61, 1.333, 7.509], [7.76, 10.289, 2.704], [6.501, 5.292, 10.068], [4.361, 3.4, 9.866], [6.225, 8.156, 1.049], [6.413, 9.587, 8.721], [9.61, 4.409, 10.124], [1.068, 5.806, 5.615], [5.224, 6.981, 8.068]], "Sr": [[1.39, 2.112, 9.62], [3.564, 9.377, 10.307], [1.444, 3.034, 4.14], [1.795, 6.094, 8.854], [2.677, 6.845, 2.408], [7.339, 2.008, 9.637], [6.587, 7.206, 4.264], [5.917, 2.798, 2.696], [4.37, 10.434, 4.335], [8.171, 0.547, 5.895], [9.545, 7.369, 1.738], [6.36, 3.94, 6.657]], "Ta": [[1.557, 0.013, 6.901], [9.949, 3.351, 6.814], [0.679, 10.325, 2.709], [9.422, 8.101, 6.963]]}}, "structure_relaxed_by_dft": {"cubic_cell_side_angstrom": 10.484, "positions_angstrom": {"N": [[1.299, 10.157, 8.731], [9.235, 3.684, 5.101], [5.659, 3.983, 0.289], [10.149, 6.458, 6.39], [7.311, 8.75, 2.181], [5.946, 5.554, 8.482]], "O": [[8.351, 3.544, 2.546], [2.081, 0.625, 1.369], [0.346, 1.647, 6.693], [3.001, 4.126, 9.489], [3.017, 1.361, 7.242], [4.649, 0.62, 2.092], [5.047, 2.62, 8.469], [4.696, 7.918, 1.487], [3.899, 7.448, 8.834], [8.296, 2.772, 7.551], [3.76, 1.971, 0.071], [7.999, 1.145, 1.61], [8.635, 6.024, 3.52], [9.539, 2.834, 0.29], [3.892, 7.898, 4.294], [9.798, 8.292, 8.891], [1.474, 7.998, 10.409], [5.468, 1.479, 6.158], [4.993, 10.461, 8.372], [6.866, 0.455, 3.86], [10.393, 4.07, 8.705], [8.063, 4.708, 9.881], [1.084, 8.552, 2.743], [6.793, 6.697, 0.458], [3.315, 2.808, 2.611], [10.482, 5.42, 0.471], [6.166, 9.335, 10.316], [1.33, 5.582, 4.06], [0.004, 1.901, 2.522], [0.077, 9.395, 6.319], [1.219, 4.317, 6.362], [10.279, 9.894, 0.632], [2.281, 6.702, 6.261], [4.846, 7.017, 6.429], [6.7, 4.508, 4.33], [7.621, 0.019, 8.302], [6.398, 8.155, 8.049], [3.006, 9.218, 6.368], [7.969, 8.489, 5.896], [1.702, 0.443, 4.17], [9.329, 10.133, 3.323]], "Si": [[9.144, 2.33, 1.821], [3.425, 1.53, 1.642], [3.469, 7.715, 5.833], [8.307, 4.523, 3.933], [0.427, 9.102, 9.845], [4.62, 1.331, 7.507], [7.792, 10.271, 2.709], [6.51, 5.303, 10.045], [4.368, 3.392, 9.857], [6.219, 8.163, 1.038], [6.392, 9.597, 8.721], [9.62, 4.41, 10.113], [1.042, 5.794, 5.623], [5.221, 6.985, 8.066]], "Sr": [[1.402, 2.139, 9.677], [3.555, 9.358, 10.289], [1.43, 3.054, 4.114], [1.78, 6.089, 8.852], [2.696, 6.853, 2.403], [7.371, 2.002, 9.656], [6.628, 7.223, 4.288], [5.91, 2.807, 2.679], [4.38, 10.368, 4.321], [8.141, 0.558, 5.918], [9.532, 7.346, 1.734], [6.338, 3.937, 6.66]], "Ta": [[1.565, 0.002, 6.934], [9.951, 3.346, 6.805], [0.703, 10.331, 2.685], [9.411, 8.047, 6.963]]}}, "run_times": ["a learned potential's quench at 7 K/ps in LAMMPS, 4 melts to a run, 4 runs (399 to 403 atoms): 2,641 to 2,689 s each on 4 vCPUs (AMD EPYC).", "a learned potential's quench of 6 small cells in LAMMPS (81 atoms): 314 s on 4 vCPUs (AMD EPYC).", "r²SCAN relaxation, 6 runs (77 to 84 atoms): 45 to 109 s each on 16 vCPUs (Intel Xeon).", "r²SCAN single point, 6 runs (77 to 84 atoms): 6 to 13 s each on 16 vCPUs (Intel Xeon).", "HSE06 single point, 6 runs (77 to 84 atoms): 13 to 25 s each on 16 vCPUs (AMD EPYC, Intel Xeon)."]}